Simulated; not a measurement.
{"series": "Local modes of Al on a site of Ga paired with another defect, in crystalline InGaZnO₄, with Ga and Zn ordered in rows", "what_changes": "the partner, with the pair's charge", "about": "These values are gathered from the members' own records, and the series may have further members that aren't given here. A pair of members is compared in the methods that have both. The methods disagree on it if two put it in opposite orders, each by more than any stated margin, and it's otherwise too close to tell if one is within that margin. Signs are counted likewise. A percentage is null where the mean size is within the margin. Agreement between methods doesn't show that they're right.", "quantities": [{"quantity": "the harmonic wavenumber of the highest local vibrational mode of the defect's light atoms and their neighbours, in cm⁻¹", "methods_and_checks": ["Plane-wave PAW DFT in VASP, by finite displacements, in cells of 64 to 224 sites. Each method relaxes the defect itself, on one fixed lattice. A mode counts as local only outside the host's phonon bands, so a defect with none may still vibrate faster than one whose mode lies in a gap between them. Another method's value is for the mode that is highest in r²SCAN, though it may not be that method's own highest. It's r²SCAN's value times their ratio, which may be from a smaller cell or fewer k-points. A small v is a vacancy. For modes of heavier atoms, r²SCAN passed a check against 45 measured lines in semiconductors, with none in an oxide. It found no mode for one. Its harmonic values of the rest were 2.0% off on average and 9% at worst, and its changes between defects in one host were 8% off, with the right sign in 269 of the 270 that were over 3%. HSE06 was about 2% off, and PBEsol and RPBE 3 to 4% too low."], "members": [{"member": "Al_Ga–v_Ga(-3)", "note": "In r²SCAN it lies 17% above the host's phonon bands. The light atom with the largest share is Al (28%), which is nearest to O at 1.74 Å and O at 1.81 Å.", "r²SCAN": 819.0, "HSE06": 822.0, "PBEsol": 791.0, "RPBE": 797.0}, {"member": "Al_Ga–v_O(+2)", "note": "In r²SCAN it lies 17% above the host's phonon bands. The light atom with the largest share is Al (35%), which is nearest to O at 1.73 Å and O at 1.76 Å. Its form may be metastable in r²SCAN.", "r²SCAN": 816.0, "HSE06": 801.0, "PBEsol": 770.0, "RPBE": 785.0}, {"member": "Al_Ga–v_Zn(-2)", "note": "In r²SCAN it lies 15% above the host's phonon bands. The light atom with the largest share is Al (18%), which is nearest to O at 1.77 Å and O at 1.81 Å.", "r²SCAN": 802.0, "HSE06": 799.0, "PBEsol": 774.0, "RPBE": 770.0}, {"member": "Al_Ga–O_i(-2)", "note": "In r²SCAN it lies 19% above the host's phonon bands. The light atom with the largest share is Al (21%), which is nearest to O at 1.75 Å and O at 1.80 Å. Its form may be metastable in r²SCAN.", "r²SCAN": 827.0, "HSE06": 826.0, "PBEsol": 795.0, "RPBE": 811.0}], "agreement": {"margin": 10.0, "all methods": {"on_each_member's_sign": {"agree": 4, "disagree": 0}, "on_each_pair's_order": {"agree": 3, "disagree": 0, "too_close_to_tell": 3}}, "HSE06 against r²SCAN": {"on_each_member's_sign": {"agree": 4, "disagree": 0}, "on_each_pair's_order": {"agree": 3, "disagree": 0, "too_close_to_tell": 3}, "mean_difference": -4.0, "mean_absolute_difference_as_percent_of_the_mean_size": 0.7, "mean_absolute_difference_in_changes_between_members_as_percent_of_their_mean_size": 71.8}, "PBEsol against r²SCAN": {"on_each_member's_sign": {"agree": 4, "disagree": 0}, "on_each_pair's_order": {"agree": 3, "disagree": 0, "too_close_to_tell": 3}, "mean_difference": -33.5, "mean_absolute_difference_as_percent_of_the_mean_size": 4.1, "mean_absolute_difference_in_changes_between_members_as_percent_of_their_mean_size": 74.4}, "RPBE against r²SCAN": {"on_each_member's_sign": {"agree": 4, "disagree": 0}, "on_each_pair's_order": {"agree": 4, "disagree": 0, "too_close_to_tell": 2}, "mean_difference": -25.2, "mean_absolute_difference_as_percent_of_the_mean_size": 3.1, "mean_absolute_difference_in_changes_between_members_as_percent_of_their_mean_size": 73.1}}}]}